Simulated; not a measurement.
{"formula": "CoTaTe4", "space_group": "Pmn2_1", "property": "Bader charges", "method": {"name": "r²SCAN+rVV10, with Bader's analysis of the density", "program": "our DFT code", "known_error": "In our tests on over 100 crystals, our DFT code's and VASP's mean charges of an element differed by 0.01 e in the median, and by about 0.3 e at most, in perchlorates, where our DFT code's match a calculation with all the electrons."}, "notes": ["Sites are numbered by element in the order of the structure's list, and are given only where an element's atoms differ by 0.05 e or more.", "A Bader charge is not an oxidation state: in a salt it's usually smaller, and in an alloy it also counts how the atoms share the space.", "Our own script averages the atoms' charges, and gives any maximum of the density on a bond between two like atoms of a non-metal or metalloid to those atoms.", "Electrons between the atoms, as in an electride, count as an atom's unless the density has a maximum there.", "The values leave out spin–orbit coupling."], "values": {"mean_charges_e": {"Co": 0.05, "Ta": 1.37, "Te": -0.36}, "charges_of_unlike_sites_e": {"Te1": 0.04, "Te2": -0.51, "Te3": -0.61, "Te4": -0.49, "Te5": -0.62, "Te6": -0.33, "Te7": 0.04, "Te8": -0.37}, "mean_basin_volumes_Å3": {"Co": 12.1, "Ta": 15.2, "Te": 31.5}}, "structure": {"cell": {"a": 3.69, "b": 12.499, "c": 13.281}, "sites": [["Co", "2a", 0, 0.0358, 0], ["Co", "2a", 0, 0.2447, 0.4902], ["Ta", "2a", 0, 0.5589, 1.0004], ["Ta", "2a", 0, 0.7641, 0.4925], ["Te", "2a", 0, 0.0601, 0.4036], ["Te", "2a", 0, 0.1711, 0.852], ["Te", "2a", 0, 0.3561, 0.1093], ["Te", "2a", 0, 0.3785, 0.6409], ["Te", "2a", 0, 0.5616, 0.3857], ["Te", "2a", 0, 0.7056, 0.858], ["Te", "2a", 0, 0.8515, 0.0859], ["Te", "2a", 0, 0.9141, 0.6323]], "relaxed_in": "r²SCAN+rVV10", "starting_structure": "a guess, made by putting other elements into another crystal's structure, and relaxing or resizing it with learned potentials"}, "ground_state": {"method": "r²SCAN+rVV10", "program": "our DFT code", "energy_above_hull_meV_per_atom": 9, "magnetic_order": "none"}, "run_times": {"this_property": ["Our DFT code, r²SCAN+rVV10 single point with Bader charges (24 atoms, 162 k-points): 99 s on 16 vCPUs (AMD EPYC)."]}}